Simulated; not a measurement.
{"formula": "V2Au3Sb4", "space_group": "P6_3/mmc", "property": "magnetic ground state among collinear orders", "method": {"name": "r²SCAN", "program": "dft", "known_error": "On metals of V to Ni other than oxides and halides in our tests, it told rightly whether a magnet has a net moment or is an antiferromagnet in 82 of 96, made strong magnets' net moments 14% too large on average, and gave moments to 13 of 22 that have no magnetic order. Its competing phases and elements may have used any of our builds. Put on one zero, their energies agreed within 0.13 meV per atom in nine of ten, but about one magnetic run in fifty ended in another state."}, "notes": ["The moments are spins alone, and a site's is that within a sphere whose radius is about 0.4 of its atom's shortest bond.", "A label such as V1 counts that element's sites, in the structure's order.", "The values with spin–orbit coupling rest on a further run, with no atom moved and the spins started along c. All the others leave it out.", "The polarisation is averaged over about 0.1 eV.", "Moments that are too large can reverse the polarisation's sign, as they do in iron.", "In our tests r²SCAN made most magnetic metals' net moments too large, a few by over half. A weak moment can be several times too large, and even a large one may not be real."], "caution": "Some of these results are doubtful; see the notes after them.", "values": {"magnetic_order": "ferrimagnetic", "kind_of_order_is_decided_in_this_method": true, "net_moment_μB_per_formula_unit": 0.02, "magnetisation_T": 0.001, "site_moments_μB": {"V1": [1.69, 1.61, -1.63], "V2": [1.73, -1.67], "Sb2": [0.04, -0.04]}, "spin_polarisation_at_fermi_level_percent": 2, "with_spin_orbit": {"sizes_of_spin_moments_μB": {"V": {"from": 1.63, "to": 1.74}}, "net_spin_moment_μB_per_formula_unit": 0.13}, "without_it_on_the_same_k_points": {"sizes_of_spin_moments_μB": {"V": {"from": 1.61, "to": 1.76}}, "net_spin_moment_μB_per_formula_unit": 0.14}, "list_of_orders": [{"order": "the ground state's order (spins opposed in all of the V1–V1 pairs at 2.77 Å, half of the V1–V2 pairs at 5.32 Å and half of the V2–V2 pairs at 5.83 Å)", "energy_meV_per_magnetic_atom": -76}, {"order": "spins opposed in all of the V2–V2 pairs at 5.83 Å (1.8 μB on only half of the V)", "energy_meV_per_magnetic_atom": -33}, {"order": "spins opposed in 2/3 of the V2–V2 pairs at 5.83 Å (1.8 μB on only half of the V)", "energy_meV_per_magnetic_atom": -26}, {"order": "parallel spins on V2 with V1 opposed (0.5 to 1.8 μB on V)", "energy_meV_per_magnetic_atom": 0}]}, "structure": {"cell": {"a": 8.891, "c": 5.574}, "sites": [["V", "2a", 0, 0, 0], ["V", "2c", "1/3", "2/3", 0.25], ["Au", "6g", 0.5, 0, 0], ["Sb", "2d", "1/3", "2/3", 0.75], ["Sb", "6h", 0.1529, 0.3058, 0.25]], "relaxed_in": "r²SCAN", "starting_structure": "a guess, made by putting other elements into another crystal's structure, and relaxing or resizing it with learned potentials"}, "ground_state": {"method": "r²SCAN", "program": "dft", "energy_above_hull_meV_per_atom": 62}, "notes_on_the_results": {"notes": ["By their coarse meshes of k-points, the list's energies can be several meV off.", "Spins are opposed in all of the V1–V1 pairs at 2.79 Å.", "This is the lowest state found from eight collinear starts. The list's distances and energies, per V, are from rougher runs with fewer k-points, on the structure relaxed from parallel spins. With the two compared states relaxed and with the full k-points, this state lies 89 meV per V below the state whose large V spins are parallel. The list leaves out further states, from −10.2 up.", "In its magnetic order, a distortion shifts atoms by up to 0.03 Å, which is averaged out in the structure that is given."]}}